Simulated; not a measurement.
{"material": "P6/mmm NbAu₂(10-10) on C2/c SrAl₄O₇(100)", "family": "metals on semiconductors and insulators", "design": {"substrate": "SrAl4O7", "film": "NbAu2", "fit": 1}, "method": "One abrupt interface between two stoichiometric slabs in vacuum, at 0 K, with the film strained to the substrate. Indices are on the axes of each space group's standard setting. Each crystal was relaxed beforehand in r²SCAN+rVV10 in VASP. The learned potential PET-MAD ranked its faces and endings, and with D3 chose the arrangement, and but for magnetic metals and some other magnets set the film's thinning and inner displacements and each slab's far face, which DFT holds as they are. r²SCAN+rVV10 in our DFT code (PAW, 480 eV, dipole correction) relaxed up to 6 Å on each side of the interface, and the same atoms of each slab alone, for up to three pairs of endings. The values are those of the pair with the highest work of separation less the cost of its two cuts, which is the potential's less what the bare slabs gain in DFT. Band edges are those of the unstrained bulk crystals in HSE06, plus any spin–orbit shift from r²SCAN in VASP, lined up by the atoms' potentials in each slab's middle, and followed to the interface along any field there.", "check_against_measurements": {"summary": "The barriers were compared with published measurements on 249 pairs, whatever face was measured and with a pair's two barriers related by its measured gap, and were 0.45 eV off for electrons and 0.53 for holes (root mean square), with the largest misses on wide gaps. Their differences between two substrates under one metal beat predicting none, though for electrons only narrowly without the gaps of over 5 eV, but those between two metals on one substrate didn't: they were 0.44 eV off against 0.38, though 70% of those measured at 0.2 eV or more had the right sign. The works were compared with those of 62 pairs, mostly from liquid drops on ceramics or glass and then raised by 28% (the median by which the solid metals' calculated surface energies exceed their liquids' measured surface tensions), and were 0.76 J/m² too high on average, most of all on nitrides, SiC and diamond, and their differences were worse than predicting none (1.04 against 0.54 J/m²). The dipole is unchecked. Where two metals' barriers were calculated to differ by 0.65 eV or more, the measured difference was typically a third of that, so a ranking of metals is the calculation's, and may not hold in real contacts. The 25 electron barriers that were calculated at 0.6 eV or less, with 1.5 eV or more for holes, were 0.5 eV too low on average. About a fifth of the library was added after this comparison: most of its magnets, ordered alloys and semimetals, every crystal of over 24 atoms, and those with Pr, Nd or a noble gas. Eleven electron barriers with those metals, seven of them Cr's, were then 0.77 eV off, or 0.43 without Cr on BN, which was 2.2 eV too low. Three more were stopped unfinished.", "properties": {"electron barrier": {"bar": "missed, with an error in a change of substrate of 0.63 eV, against a bar of 0.40 and 1.31 for predicting no change", "least_change_taken_as_resolved": "0.65 eV"}, "hole barrier": {"bar": "missed, with an error in a change of substrate of 0.80 eV, against a bar of 0.40 and 1.71 for predicting no change", "least_change_taken_as_resolved": "0.8 eV"}}, "failed": {"a barrier's change between two metals on one substrate": "an error of 0.44 eV, against a bar of 0.40 and 0.38 for predicting no change", "work of separation": "an error in a change of 1.04 J/m², against a bar of 0.45 and 0.54 for predicting no change"}}, "known_limit": "Against measurements of liquid metals on crystals with a gap, this method's works of separation did worse than predicting no change. They are those of ideal, clean faces, and can be many times the measured ones, above all on diamond, SiC and nitrides.", "warnings": ["Nothing tests how far the two crystals would react in time, or whether this interface could be grown. Other faces, endings or oxygen contents can give very different values."], "caution": "Some of these results are doubtful; see the notes after them.", "substrate": {"formula": "SrAl4O7", "space_group": "C2/c", "lattice_lengths_A": [13.008, 9.011, 5.534], "face": "(100)", "cells_in_the_ending": 1, "outer_planes_before_relaxing": "SrO, Al₂O₄ at 1.5 Å, Al₂O₂ at 2.2 Å (the cut goes through a plane of Sr₂O₂, and leaves it partly filled, with SrO)", "on_the_relaxed_bare_face": "each element's outermost atom lies at a depth of 0.0 Å for O, 0.3 Å for Sr and 1.1 Å for Al", "hse06_gap_eV": 5.59, "r2scan_rvv10_gap_without_spin_orbit_coupling_eV": 4.42, "spin_orbit_coupling_included": true, "bare_ionisation_energy_eV": 6.32, "bare_electron_affinity_eV": 0.73}, "film": {"formula": "NbAu2", "space_group": "P6/mmm", "lattice_lengths_A": [4.65, 4.65, 2.733], "face": "(10-10)", "cells_in_the_ending": 1, "outer_planes_before_relaxing": "Nb, Au at 1.3 Å, Au at 2.7 Å", "on_the_relaxed_bare_face": "each element's outermost atom lies at a depth of 0.0 Å for Nb and 0.9 Å for Au", "note": "The lattice lengths are the unstrained crystal's, and the bare levels the strained film's.", "bare_work_function_eV": 4.03}, "fit": "4 cells of NbAu₂(10-10) on 1 of SrAl₄O₇(100), with [0001] along [001], in 49.9 Å² and 108 atoms; the film is strained by +1.2% and −3.1% in the plane and +1.6% along its normal", "values": {"electron_barrier_eV": 0.93, "hole_barrier_eV": 4.66, "work_of_separation_J_per_m2": 2.13, "shortest_distance_across_A": 2.03, "interface_dipole_eV": 2.37}, "standard_errors": {}, "definitions": {"electron_barrier_eV": "The substrate's conduction edge less the Fermi level.", "hole_barrier_eV": "The Fermi level less the substrate's valence edge.", "work_of_separation_J_per_m2": "The energy to part the interface into two relaxed slabs, with the film still strained.", "shortest_distance_across_A": "The shortest distance between an atom of the substrate and one of the film.", "interface_dipole_eV": "How far joining raises the film's levels against the substrate's, from where a common vacuum level puts them."}, "search": ["the learned potential PET-MAD, with D3's dispersion, relaxed 30 placings of 3 pairs of endings, and has a work of separation of 2.24 J/m² for this one", "SrAl₄O₇ ends, before relaxing and in one cell of its face, in SrO, Al₂O₄ at 1.5 Å, Al₂O₂ at 2.2 Å (the cut goes through a plane of Sr₂O₂, and leaves it partly filled, with SrO)", "NbAu₂ ends, before relaxing and in one cell of its face, in Nb, Au at 1.3 Å, Au at 2.7 Å"], "other_endings": ["in the same DFT with NbAu₂ ending in Au, Nb at 1.3 Å, Au at 2.7 Å, which ranks 1.01 J/m² behind: electron barrier 3.30 eV, hole barrier 2.29 eV, dipole +1.36 eV and work of separation 0.80 J/m², with a bare work function of 5.39 eV for NbAu₂ and Au–O nearest across (its joined cell's furthest atom, of Au, moved 1.82 Å; less sure, for a rearranged joined cell)", "in the same DFT with NbAu₂ ending in Au, Au at 1.3 Å, Nb at 2.7 Å, which ranks 1.16 J/m² behind: electron barrier 2.27 eV, hole barrier 3.32 eV, dipole +1.10 eV and work of separation 0.85 J/m², with a bare work function of 4.10 eV for NbAu₂ and Au–O nearest across (its joined cell's furthest atom, of Au, moved 1.40 Å; less sure, for a rearranged joined cell and a rearranged bare slab)"], "bonding": "shortest distance across 2.03 Å (Nb–O, the film's atom first); contacts within 1.17 times their covalent radii and 0.7 Å of both atoms' shortest: Nb–O 8.0 per nm² at 2.03–2.28 Å, Au–Sr 2.0 per nm² at 3.18 Å", "structure": {"cell_A": [[5.534, 0.0, 0.0], [0.0, 9.011, 0.0], [0.0, 0.0, 43.2]], "symbols": "Sr O O O Al Al O O Al Al O O O O Al Al O O Al Al O O Sr Sr O O O O Al Al O O Al Al O O O O Al Al O O Al Al O O Sr Sr O O O O Al Al O O Al Al O O O O Al Al O O Al Al O O Sr O Au Au Nb Au Au Nb Au Au Nb Au Au Nb Au Au Nb Au Au Nb Au Au Nb Au Au Nb Au Au Nb Au Au Nb Au Au Nb Au Au Nb", "substrate_atoms": 72, "positions_from_the_learned_potential_A": [[4.38, 6.59, 6.84], [3.36, 8.81, 6.55], [0.37, 4.99, 7.67], [3.28, 4.5, 7.51], [2.05, 8.6, 7.81], [4.4, 0.75, 7.65], [2.35, 6.95, 8.16], [5.16, 2.24, 7.52], [1.94, 5.26, 8.29], [4.73, 3.77, 8.13], [0.23, 8.62, 8.26], [2.95, 0.81, 8.72], [1.82, 4.8, 10.01], [4.58, 3.91, 9.96], [0.21, 8.2, 10.15], [2.98, 0.79, 10.45], [5.22, 6.61, 10.62], [2.55, 2.28, 11.17], [0.23, 4.98, 10.82], [3.04, 3.9, 10.9], [1.74, 8.63, 10.87], [4.57, 0.25, 10.9], [0.55, 1.71, 12.39], [3.32, 7.3, 12.39], [0.55, 4.28, 12.39], [3.32, 4.73, 12.39], [2.1, 0.35, 13.88], [4.87, 8.66, 13.88], [3.67, 3.97, 13.91], [0.91, 5.04, 13.91], [4.22, 2.34, 13.96], [1.45, 6.68, 13.96], [3.67, 0.78, 14.49], [0.91, 8.23, 14.49], [2.08, 4.0, 14.77], [4.85, 5.01, 14.77], [3.58, 0.5, 16.26], [0.81, 8.51, 16.26], [1.99, 3.72, 16.54], [4.76, 5.29, 16.54], [1.45, 2.17, 17.07], [4.22, 6.84, 17.07], [1.99, 0.54, 17.12], [4.76, 8.47, 17.12], [3.56, 4.16, 17.15], [0.8, 4.86, 17.15], [2.35, 6.22, 18.64], [5.12, 2.79, 18.64], [2.35, 8.78, 18.64], [5.12, 0.23, 18.64], [3.91, 4.85, 19.98], [1.14, 4.18, 20.11], [5.49, 8.5, 20.17], [2.72, 0.54, 20.16], [0.45, 6.86, 20.2], [3.18, 2.18, 20.13], [5.44, 5.3, 20.62], [2.74, 3.74, 20.65], [3.97, 8.71, 21.15], [1.22, 0.28, 21.17], [5.39, 5.07, 22.39], [2.7, 4.07, 22.41], [3.73, 8.39, 22.9], [0.93, 0.83, 22.86], [3.39, 6.71, 23.05], [0.33, 2.38, 22.72], [3.85, 5.05, 23.43], [1.04, 3.86, 22.98], [5.22, 8.88, 23.71], [2.38, 0.22, 23.69], [1.07, 6.86, 23.71], [1.23, 4.6, 24.53], [1.08, 0.18, 36.65], [1.07, 6.93, 35.22], [5.22, 0.18, 33.91], [1.06, 6.93, 32.54], [1.06, 4.68, 31.18], [5.22, 6.94, 29.86], [1.06, 0.13, 28.51], [1.06, 6.95, 26.88], [5.23, 0.22, 25.9], [1.08, 4.68, 36.65], [1.07, 2.43, 35.22], [5.22, 4.69, 33.91], [1.06, 2.43, 32.54], [1.06, 0.18, 31.18], [5.22, 2.43, 29.85], [1.09, 4.72, 28.52], [1.05, 2.41, 27.01], [5.18, 4.62, 26.0], [3.84, 0.18, 36.65], [3.84, 6.93, 35.22], [2.45, 0.18, 33.91], [3.83, 6.93, 32.54], [3.83, 4.68, 31.18], [2.45, 6.94, 29.85], [3.83, 0.14, 28.47], [3.82, 6.95, 26.79], [2.39, 0.26, 25.88], [3.84, 4.68, 36.65], [3.84, 2.43, 35.22], [2.45, 4.69, 33.91], [3.83, 2.43, 32.54], [3.83, 0.18, 31.18], [2.45, 2.43, 29.84], [3.87, 4.71, 28.52], [3.83, 2.41, 26.92], [2.48, 4.62, 26.1]], "relaxed_positions_A": [[4.38, 6.59, 6.84], [3.36, 8.81, 6.55], [0.37, 4.99, 7.67], [3.28, 4.5, 7.51], [2.05, 8.6, 7.81], [4.4, 0.75, 7.65], [2.35, 6.95, 8.16], [5.16, 2.24, 7.52], [1.94, 5.26, 8.29], [4.73, 3.77, 8.13], [0.23, 8.62, 8.26], [2.95, 0.81, 8.72], [1.82, 4.8, 10.01], [4.58, 3.91, 9.96], [0.21, 8.2, 10.15], [2.98, 0.79, 10.45], [5.22, 6.61, 10.62], [2.55, 2.28, 11.17], [0.23, 4.98, 10.82], [3.04, 3.9, 10.9], [1.74, 8.63, 10.87], [4.57, 0.25, 10.9], [0.55, 1.71, 12.39], [3.32, 7.3, 12.39], [0.55, 4.28, 12.39], [3.32, 4.73, 12.39], [2.1, 0.35, 13.88], [4.87, 8.66, 13.88], [3.67, 3.97, 13.91], [0.91, 5.04, 13.91], [4.22, 2.34, 13.96], [1.45, 6.68, 13.96], [3.67, 0.78, 14.49], [0.91, 8.23, 14.49], [2.08, 4.0, 14.77], [4.85, 5.01, 14.77], [3.58, 0.5, 16.26], [0.81, 8.51, 16.26], [1.99, 3.72, 16.54], [4.76, 5.29, 16.54], [1.45, 2.17, 17.07], [4.22, 6.84, 17.07], [1.99, 0.54, 17.12], [4.76, 8.47, 17.12], [3.56, 4.16, 17.15], [0.8, 4.86, 17.15], [2.35, 6.22, 18.64], [5.12, 2.79, 18.64], [2.35, 8.78, 18.64], [5.12, 0.23, 18.64], [3.92, 4.82, 19.96], [1.15, 4.21, 20.05], [5.48, 8.5, 20.17], [2.72, 0.53, 20.17], [0.42, 6.86, 20.15], [3.15, 2.18, 20.08], [5.43, 5.3, 20.62], [2.72, 3.74, 20.64], [3.98, 8.73, 21.15], [1.22, 0.26, 21.16], [5.41, 5.07, 22.38], [2.69, 4.06, 22.38], [3.73, 8.38, 22.9], [0.93, 0.82, 22.86], [3.37, 6.7, 22.99], [0.36, 2.38, 22.68], [3.85, 5.04, 23.42], [1.04, 3.86, 23.01], [5.22, 8.88, 23.7], [2.37, 0.19, 23.69], [1.07, 6.87, 23.73], [1.24, 4.63, 24.53], [1.1, 0.17, 36.71], [1.09, 6.93, 35.28], [5.25, 0.17, 33.97], [1.09, 6.92, 32.6], [1.09, 4.67, 31.23], [5.25, 6.92, 29.88], [1.08, 0.12, 28.55], [1.08, 6.94, 26.91], [5.23, 0.22, 25.95], [1.1, 4.67, 36.71], [1.09, 2.42, 35.28], [5.25, 4.68, 33.97], [1.09, 2.42, 32.6], [1.09, 0.17, 31.23], [5.24, 2.42, 29.85], [1.11, 4.71, 28.57], [1.08, 2.39, 27.06], [5.21, 4.59, 26.05], [3.87, 0.17, 36.71], [3.86, 6.93, 35.28], [2.48, 0.17, 33.97], [3.86, 6.92, 32.6], [3.86, 4.67, 31.23], [2.47, 6.92, 29.88], [3.85, 0.11, 28.53], [3.85, 6.93, 26.82], [2.42, 0.24, 25.94], [3.87, 4.67, 36.71], [3.86, 2.42, 35.28], [2.48, 4.68, 33.97], [3.86, 2.42, 32.6], [3.86, 0.17, 31.23], [2.47, 2.42, 29.85], [3.88, 4.72, 28.56], [3.86, 2.4, 27.03], [2.52, 4.59, 26.11]], "largest_force_eV_per_A": 0.024}, "notes_on_the_results": {"warnings": ["SrAl₄O₇'s bare levels, and so the dipole, are those of its partly filled plane, and may be far from a real surface's. So may the line-up, where the crystals hardly bond.", "The joined cell has rearranged, moving an atom of Sr in SrAl₄O₇ by 1.3 Å, and another search could end elsewhere."]}, "run_times": ["structure search with the learned potential PET-MAD and D3 (108 atoms): 370 s on 16 vCPUs (AMD EPYC).", "r²SCAN+rVV10 potentials and edges of a bulk crystal in our DFT code (24 atoms): 6 s on 16 vCPUs (AMD EPYC).", "HSE06 band edges of a bulk crystal in our DFT code (24 atoms): 15 s on 16 vCPUs (AMD EPYC).", "r²SCAN+rVV10 relaxation of a slab in our DFT code, 7 runs (36 to 108 atoms): 34 to 347 s each on 16 vCPUs (AMD EPYC, Intel Xeon).", "r²SCAN+rVV10 single point of a slab in our DFT code, 7 runs (36 to 108 atoms): 27 to 282 s each on 16 vCPUs (AMD EPYC, Intel Xeon)."]}